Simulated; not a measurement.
{"reaction": "SiCl3(CH2CH2CH3) + Si(NH2)(OSiH3)3 → Si(OSiH3)3(NHSiCl2(CH2CH2CH3)) + HCl", "site": "Si(NH2)(OSiH3)3 stands for an amino group on oxide. The surface is silicon oxynitride.", "what": "Exchange. It breaks Si–Cl and H–N, and makes Si–N and H–Cl.", "about": "In area-selective deposition, unwanted growth often starts at a few sites or flaws of the surface that should stay bare. This is one first reaction at such a site, of a precursor, a fragment of one, an inhibitor, a co-reactant or a by-product. The second reactant is a small molecule that stands for one site of a surface, and its other groups only cap the bonds that would go on into the solid. It's free in the gas, so it lacks the solid's stiffness, crowding and neighbouring sites, and a cap that bends round and binds can set a value or a trend. Each molecule is taken as a monomer, though some dimerise, as many of Al's do. The entropies and rates are those of two free molecules, so they don't give a chance of sticking to a surface. The reaction was listed by rule, so the same pair may react faster in another way, and its molecules may never have been made. A complex may be held by a cap, and needn't be the lowest. Formulas show which atoms were joined at the start, and no multiple bonds.", "method": {"program": "PySCF 2.15.1, in Gaussian basis sets with density fitting. Elements beyond Kr have scalar-relativistic core potentials, and lighter ones no relativity.", "search": "The learned potential OrbMol-v2 searched each molecule's shapes, conformers and spins. It sought the path from random guesses with the bonds half made, and by drawing the free molecules together, and followed each saddle down on both sides. Isomers of one complex are taken to interconvert freely.", "structures": "The lowest few forms of each molecule and the lowest path's saddles were relaxed in ωB97X-D3(BJ), in def2-TZVP with def2-SVP on C and H. So were that path's intermediates, and the reactants' complex and the deepest one where the potential binds them by over 34 kJ/mol, in one whole spin. That functional also gave the harmonic vibrations (by finite differences), the dipoles, the Mayer bond orders and the Hirshfeld charges, whose free atoms are spherical, spin-restricted Hartree–Fock ones.", "energies": "Single points on those structures in def2-TZVPD, with no counterpoise correction. ωB97M-V is the main method, and each molecule has the spin that is lowest in it. Open shells are unrestricted, and so is a singlet saddle, pair's complex or molecule with a partly filled d shell, where ωB97X-D3(BJ) finds that lower. Those states were tested for stability only in that functional, from which the others start. The d⁰ molecules of Cr, Ru and Os were tested too, unless a doubt says otherwise, but are taken as open shells only where all four functionals prefer that by 8 kJ/mol or more, since exact exchange favours it. Other singlet molecules are restricted and untested. r²SCAN has no exact exchange, and usually puts barriers too low. Spin–orbit coupling is left out, but for the levels of free O, OH and halogen atoms, which are from separate first-order PBE0 runs in our DFT code.", "thermal_terms": "Ideal gases at 1 bar, of rigid rotors with unscaled harmonic vibrations, each in one conformer. The entropy of modes under about 100 cm⁻¹ is damped by Grimme's formula. All the methods share these terms.", "rates": "Transition-state theory from the free reactants over each saddle, with Eckart's tunnelling. That is in series with their meeting, as hard spheres 5 Å across, and with the products' parting, by detailed balance with such a meeting (or for a single product, with its falling apart at kT/h). They're forward rates, in the limit of high pressure, with any complex in a steady state. An error of 10 kJ/mol changes one eightfold at 300 °C. The shared entropies' error can be tenfold too, and isn't in the spread."}, "known_errors": ["Against measurements on small molecules, ωB97M-V missed three of our five marks. Its reaction enthalpies are off by 7 kJ/mol on average (8%) in 27 cases with no transition metal, which passed, and by 20 (24%) in 14 with one, which missed. Its 16 rates of abstraction are off threefold on average, which passed. Its 12 other rates are off twentyfold, and their changes between like cases by 106%, which missed. The worst are its only two of transition metals: Ti(NMe2)4 with NH3 is ten million times too slow, for no known reason, and Fe(CO)4 with H2, which changes spin, 20,000 times too fast. Its 20 activation energies are off by 7 kJ/mol (42%), which missed. In that order CCSD(T), which lacks that Ti case, is off by 6%, 16%, elevenfold, eightfold and 21%. Four more cases have no calculated rate. Nearly all the rates are of silanes and germanes, and none is of Mo, W, Ru, Rh or Ir, nor of an exchange between centres, a silylation, an addition to an oxo or a transfer of O.", "In 47 random cases with a rate, most of them small, a separate search from other random starts gave one over ten times higher in 1 (2%), by 300,000 times, and over ten times lower in 2.", "DFT refines only the potential's lowest saddle for a stage, unless that fails. ", "No site's model was checked against a measurement on a surface. So a small difference between two sites may be chance."], "molecules": {"SiCl3(CH2CH2CH3)": {"spin": "singlet", "reacting_bonds": ["Si–Cl 2.04 Å, order 1.20"], "charges_e": ["Si +0.36"], "dipole_D": 2.25, "symmetry_number": 1}, "Si(NH2)(OSiH3)3": {"spin": "singlet", "reacting_bonds": ["H–N 1.01 Å, order 0.93"], "dipole_D": 1.16, "symmetry_number": 1}, "Si(OSiH3)3(NHSiCl2(CH2CH2CH3))": {"spin": "singlet", "reacting_bonds": ["Si–N 1.71 Å, order 1.18"], "charges_e": ["Si +0.41"], "dipole_D": 1.46, "symmetry_number": 1}, "HCl": {"spin": "singlet", "reacting_bonds": ["H–Cl 1.28 Å, order 0.99"], "dipole_D": 1.26, "symmetry_number": 1}}, "reaction_enthalpy_at_298_K_kJ_mol": {"ωB97M-V": 3.0, "PW6B95-D3(BJ)": 1.2, "PBE0-D3(BJ)": 5.1, "r²SCAN-D4": 8.8, "range": "7.6 kJ/mol, of values near zero", "signs": "too near zero to tell"}, "of_which_zero_point_kJ_mol": -8.5, "reaction_entropy_at_298_K_J_mol_K": -63.3, "ωB97M-V_reaction_free_energy_at_1_bar_kJ_mol": {"100 °C": 27.1, "200 °C": 34.1, "300 °C": 41.0, "400 °C": 47.9}, "paths": [{"whole_spin": "singlet", "tries": 224, "path": "The lowest found. A lower one may exist.", "stages": [{"saddle_between": "the reactants' complex and the products' complex, by descents on the potential, whose saddle is like this one", "imaginary_mode_cm-1": "77i", "enthalpy_over_the_free_reactants_at_298_K_kJ_mol": {"ωB97M-V": 40.6, "PW6B95-D3(BJ)": 35.6, "PBE0-D3(BJ)": 41.7, "r²SCAN-D4": 49.2, "range": "13.6 kJ/mol, 33% of their mean size", "signs": "agree"}, "of_which_zero_point_kJ_mol": 14.0, "entropy_at_298_K_J_mol_K": -243.8, "parting": ["Si–Cl 3.00 Å, order 0.20", "H–N 1.03 Å, order 0.83"], "forming": ["Si–N 1.83 Å, order 0.94", "H–Cl 2.25 Å, order 0.07"], "other_bonds_between_the_two": ["Cl–Si 3.05 Å, order 0.18"], "charge_on_the_first_reactants_atoms_e": -0.15, "structure_Å": "C 0.00 0.00 0.00; H 0.14 0.98 -0.49; H 0.46 -0.77 -0.64; H -1.08 -0.21 0.04; C 0.62 -0.01 1.40; H 0.16 0.79 2.01; H 1.69 0.23 1.33; C 0.44 -1.37 2.09; H -0.63 -1.61 2.21; H 0.89 -2.18 1.50; Si 1.21 -1.38 3.76; Cl 0.22 0.10 4.83; Cl 2.03 -4.14 2.91; Cl 3.18 -0.91 3.83; N 0.98 -2.70 5.02; H 0.86 -2.26 5.94; H 1.85 -3.24 4.96; Si -0.36 -3.93 4.79; O -1.44 -3.32 5.83; Si -2.98 -2.75 5.64; H -3.88 -3.84 5.20; H -3.41 -2.22 6.95; H -2.99 -1.66 4.63; O -1.03 -3.90 3.34; Si -0.92 -4.85 1.97; H -2.34 -5.11 1.60; H -0.27 -6.14 2.27; H -0.28 -4.12 0.86; O 0.19 -5.33 5.32; Si 1.48 -6.38 5.22; H 1.20 -7.40 6.27; H 1.56 -7.04 3.91; H 2.73 -5.66 5.58"}], "lowest_complexes_found": [{"what": "the reactants' complex", "enthalpy_over_the_free_reactants_at_298_K_kJ_mol": {"ωB97M-V": -24.3, "PW6B95-D3(BJ)": -27.9, "PBE0-D3(BJ)": -25.4, "r²SCAN-D4": -21.6, "range": "6.3 kJ/mol, 25% of their mean size", "signs": "agree"}, "entropy_at_298_K_J_mol_K": -184.4, "parting": ["Si–Cl 2.05 Å, order 1.15", "H–N 1.01 Å, order 0.92"], "forming": ["Si–N 3.77 Å, order 0.00", "H–Cl 2.79 Å, order 0.02"], "charge_on_the_first_reactants_atoms_e": 0.03}]}], "rates": {"°C": [100, 200, 300, 400], "log10_rate_constant_cm3_per_molecule_and_s": {"ωB97M-V": [-24.8, -23.5, -22.6, -21.9], "PW6B95-D3(BJ)": [-24.1, -22.9, -22.1, -21.5], "PBE0-D3(BJ)": [-25.0, -23.6, -22.7, -22.0], "r²SCAN-D4": [-26.0, -24.4, -23.3, -22.6], "range": [1.9, 1.5, 1.2, 1.1]}, "ωB97M-V_log10_chance_per_collision": [-15.2, -13.9, -13.0, -12.4], "ωB97M-V_limited_at_300_°C_by": "a saddle", "ωB97M-V_tunnelling_factor_at_the_highest_saddle": [1.0, 1.0, 1.0, 1.0]}, "run_times": ["search over shapes, conformers and spins, with the learned potential OrbMol-v2, 3 runs (2 to 19 atoms): 10 to 65 s each on 4 vCPUs (AMD EPYC, Intel Xeon).", "ωB97X-D3(BJ) relaxations and vibrations, and single points in four functionals, in PySCF (14 atoms): 528 s on 8 vCPUs (AMD EPYC).", "ωB97X-D3(BJ) relaxations and vibrations, and single points in four functionals, in PySCF (19 atoms): 1,183 s on 16 vCPUs (AMD EPYC).", "search over shapes, conformers and spins, with the learned potential OrbMol-v2 (31 atoms): 343 s on 16 vCPUs (AMD EPYC).", "ωB97X-D3(BJ) relaxations and vibrations, and single points in four functionals, in PySCF (31 atoms): 5,322 s on 32 vCPUs (AMD EPYC).", "ωB97X-D3(BJ) relaxations and vibrations, and single points in four functionals, in PySCF (2 atoms): 8 s on 4 vCPUs (AMD EPYC).", "search for a reaction's path, with the learned potential OrbMol-v2, 2 runs (33 atoms): 1,601 to 1,779 s each on 16 vCPUs (AMD EPYC).", "ωB97X-D3(BJ) saddle search and vibrations, and single points in four functionals, in PySCF (33 atoms): 9,316 s on 32 vCPUs (AMD EPYC).", "ωB97X-D3(BJ) relaxation of a complex, its vibrations, and single points in four functionals, in PySCF (33 atoms): 4,993 s on 32 vCPUs (AMD EPYC)."]}